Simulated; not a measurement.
{"material": "Fm-3m VN(100) on P-3m1 MgI₂(0001)", "family": "metals on semiconductors and insulators", "design": {"substrate": "MgI2", "film": "VN", "fit": 1}, "method": "One abrupt interface between two stoichiometric slabs in vacuum, at 0 K, with the film strained to the substrate. Indices are on the axes of each space group's standard setting. Each crystal was relaxed beforehand in r²SCAN+rVV10 in VASP. The learned potential PET-MAD ranked its faces and endings, and with D3 chose the arrangement, and but for magnetic metals and some other magnets set the film's thinning and inner displacements and each slab's far face, which DFT holds as they are. r²SCAN+rVV10 in our DFT code (PAW, 480 eV, dipole correction) relaxed up to 6 Å on each side of the interface, and the same atoms of each slab alone, for up to three pairs of endings. The values are those of the pair with the highest work of separation less the cost of its two cuts, which is the potential's less what the bare slabs gain in DFT. Band edges are those of the unstrained bulk crystals in HSE06, plus any spin–orbit shift from r²SCAN in VASP, lined up by the atoms' potentials in each slab's middle, and followed to the interface along any field there.", "check_against_measurements": {"summary": "The barriers were compared with published measurements on 249 pairs, whatever face was measured and with a pair's two barriers related by its measured gap, and were 0.45 eV off for electrons and 0.53 for holes (root mean square), with the largest misses on wide gaps. Their differences between two substrates under one metal beat predicting none, though for electrons only narrowly without the gaps of over 5 eV, but those between two metals on one substrate didn't: they were 0.44 eV off against 0.38, though 70% of those measured at 0.2 eV or more had the right sign. The works were compared with those of 62 pairs, mostly from liquid drops on ceramics or glass and then raised by 28% (the median by which the solid metals' calculated surface energies exceed their liquids' measured surface tensions), and were 0.76 J/m² too high on average, most of all on nitrides, SiC and diamond, and their differences were worse than predicting none (1.04 against 0.54 J/m²). The dipole is unchecked. Where two metals' barriers were calculated to differ by 0.65 eV or more, the measured difference was typically a third of that, so a ranking of metals is the calculation's, and may not hold in real contacts. The 25 electron barriers that were calculated at 0.6 eV or less, with 1.5 eV or more for holes, were 0.5 eV too low on average. About a fifth of the library was added after this comparison: most of its magnets, ordered alloys and semimetals, every crystal of over 24 atoms, and those with Pr, Nd or a noble gas. Eleven electron barriers with those metals, seven of them Cr's, were then 0.77 eV off, or 0.43 without Cr on BN, which was 2.2 eV too low. Three more were stopped unfinished.", "properties": {"electron barrier": {"bar": "missed, with an error in a change of substrate of 0.63 eV, against a bar of 0.40 and 1.31 for predicting no change", "least_change_taken_as_resolved": "0.65 eV"}, "hole barrier": {"bar": "missed, with an error in a change of substrate of 0.80 eV, against a bar of 0.40 and 1.71 for predicting no change", "least_change_taken_as_resolved": "0.8 eV"}}, "failed": {"a barrier's change between two metals on one substrate": "an error of 0.44 eV, against a bar of 0.40 and 0.38 for predicting no change", "work of separation": "an error in a change of 1.04 J/m², against a bar of 0.45 and 0.54 for predicting no change"}}, "known_limit": "Against measurements of liquid metals on crystals with a gap, this method's works of separation did worse than predicting no change. They are those of ideal, clean faces, and can be many times the measured ones, above all on diamond, SiC and nitrides.", "warnings": ["Nothing tests whether the two crystals would react, or whether this interface could be grown. Other faces, endings or oxygen contents can give very different values."], "substrate": {"formula": "MgI2", "space_group": "P-3m1", "lattice_lengths_A": [4.155, 4.155, 6.869], "face": "(0001)", "cells_in_the_ending": 1, "outer_planes_before_relaxing": "I, Mg at 1.7 Å", "hse06_gap_eV": 4.14, "r2scan_rvv10_gap_without_spin_orbit_coupling_eV": 4.08, "spin_orbit_coupling_included": true, "bare_ionisation_energy_eV": 6.64, "bare_electron_affinity_eV": 2.5}, "film": {"formula": "VN", "space_group": "Fm-3m", "lattice_lengths_A": [4.099, 4.099, 4.099], "face": "(100)", "cells_in_the_ending": 1, "outer_planes_before_relaxing": "VN, VN at 2.0 Å", "note": "The lattice lengths are the unstrained crystal's, and the bare levels the strained film's.", "bare_work_function_eV": 3.79}, "fit": "9 cells of VN(100) on 5 of MgI₂(0001), with [001] along [11-20], in 74.8 Å² and 153 atoms; the film is strained by +1.4% and −2.5% in the plane and +0.6% along its normal", "values": {"electron_barrier_eV": 1.1, "hole_barrier_eV": 3.04, "work_of_separation_J_per_m2": 0.32, "shortest_distance_across_A": 3.45, "interface_dipole_eV": 0.2}, "standard_errors": {}, "definitions": {"electron_barrier_eV": "The substrate's conduction edge less the Fermi level.", "hole_barrier_eV": "The Fermi level less the substrate's valence edge.", "work_of_separation_J_per_m2": "The energy to part the interface into two relaxed slabs, with the film still strained.", "shortest_distance_across_A": "The shortest distance between an atom of the substrate and one of the film.", "interface_dipole_eV": "How far joining raises the film's levels against the substrate's, from where a common vacuum level puts them."}, "search": ["the learned potential PET-MAD, with D3's dispersion, relaxed 32 placings, and has a work of separation of 0.52 J/m² for this one", "MgI₂ ends, before relaxing and in one cell of its face, in I, Mg at 1.7 Å", "VN ends, before relaxing and in one cell of its face, in VN, VN at 2.0 Å"], "other_endings": [], "bonding": "shortest distance across 3.45 Å (N–I, the film's atom first); contacts within 1.17 times their covalent radii and 0.7 Å of both atoms' shortest: none", "structure": {"cell_A": [[4.155, 0.0, 0.0], [-2.078, 17.993, 0.0], [0.0, 0.0, 44.8]], "symbols": "I Mg I I Mg I I Mg I I Mg I I Mg I I Mg I I Mg I I Mg I I Mg I I Mg I I Mg I I Mg I I Mg I I Mg I I Mg I V N V N V N V N V N V N V N V N V N V N V N V N V N V N V N V N V N V N V N V N V N V N V N V N V N V N V N V N V N V N V N V N V N V N V N V N V N V N V N V N V N V N V N V N V N V N V N V N V N V N V N V N V N V N", "substrate_atoms": 45, "positions_from_the_learned_potential_A": [[2.07, 1.2, 7.06], [2.07, 17.99, 8.71], [-0.0, 2.39, 10.37], [2.08, 1.2, 13.89], [0.0, 0.0, 15.56], [-0.0, 2.4, 17.22], [2.09, 1.19, 20.7], [-2.07, 17.99, 22.31], [0.04, 2.4, 24.01], [-0.0, 4.79, 7.06], [2.07, 3.59, 8.71], [2.07, 5.99, 10.37], [-0.0, 4.8, 13.89], [2.08, 3.6, 15.56], [2.08, 6.0, 17.22], [-0.01, 4.8, 20.7], [2.08, 3.6, 22.31], [2.03, 5.99, 24.03], [2.07, 8.39, 7.06], [-0.0, 7.19, 8.71], [-0.0, 9.59, 10.37], [2.08, 8.4, 13.89], [-0.0, 7.2, 15.56], [-0.0, 9.6, 17.22], [2.09, 8.39, 20.7], [-0.0, 7.19, 22.32], [0.05, 9.58, 24.01], [-0.0, 11.99, 7.06], [2.07, 10.79, 8.71], [2.07, 13.19, 10.37], [-0.0, 12.0, 13.89], [2.08, 10.8, 15.56], [2.08, 13.19, 17.22], [0.01, 11.99, 20.7], [2.09, 10.79, 22.31], [2.07, 13.2, 24.02], [2.07, 15.59, 7.06], [-0.0, 14.39, 8.71], [-0.0, 16.79, 10.37], [2.08, 15.59, 13.89], [-0.0, 14.39, 15.56], [-0.0, 16.79, 17.22], [2.08, 15.59, 20.7], [-0.0, 14.39, 22.31], [-0.01, 16.79, 24.02], [-0.74, 17.94, 37.49], [-0.74, 15.94, 37.74], [1.36, 17.94, 35.69], [-0.72, 17.94, 35.57], [-0.73, 17.94, 33.53], [1.34, 17.94, 33.53], [1.47, 17.93, 31.6], [-0.67, 17.99, 31.46], [-0.63, 17.96, 29.33], [1.39, 17.94, 29.46], [1.24, 17.95, 27.53], [-0.77, 17.95, 27.31], [1.34, 3.95, 37.49], [1.34, 1.95, 37.74], [3.43, 3.94, 35.69], [1.36, 3.94, 35.57], [1.34, 3.95, 33.53], [3.42, 3.95, 33.53], [3.58, 3.95, 31.6], [1.42, 3.96, 31.45], [1.46, 3.96, 29.32], [3.48, 3.95, 29.45], [3.34, 3.96, 27.52], [1.33, 3.96, 27.29], [3.41, 1.95, 37.49], [1.34, 17.94, 37.74], [1.36, 1.94, 35.69], [3.43, 1.94, 35.57], [3.42, 1.95, 33.53], [1.34, 1.95, 33.53], [1.2, 1.99, 31.6], [3.35, 1.96, 31.46], [3.29, 1.95, 29.34], [1.27, 1.96, 29.45], [1.44, 1.96, 27.52], [3.44, 1.95, 27.31], [1.34, 7.95, 37.49], [1.34, 5.95, 37.74], [-0.72, 7.94, 35.69], [1.36, 7.94, 35.57], [1.34, 7.95, 33.53], [-0.73, 7.95, 33.53], [-0.58, 7.95, 31.6], [1.42, 7.94, 31.45], [1.46, 7.93, 29.32], [-0.67, 7.94, 29.45], [-0.81, 7.96, 27.52], [1.34, 7.95, 27.29], [3.41, 5.95, 37.49], [3.42, 3.95, 37.74], [1.36, 5.94, 35.69], [3.43, 5.94, 35.57], [3.42, 5.95, 33.53], [1.34, 5.95, 33.53], [1.2, 5.95, 31.6], [3.36, 5.95, 31.45], [3.29, 5.94, 29.32], [1.27, 5.95, 29.45], [1.47, 5.95, 27.48], [3.47, 5.95, 27.29], [1.34, 11.94, 37.49], [1.34, 9.94, 37.74], [-0.72, 11.94, 35.69], [1.36, 11.94, 35.57], [1.34, 11.94, 33.53], [-0.73, 11.94, 33.53], [-0.59, 11.97, 31.6], [1.43, 11.91, 31.46], [1.47, 11.89, 29.33], [-0.66, 11.96, 29.48], [-0.79, 11.95, 27.55], [1.32, 11.95, 27.32], [-0.74, 9.94, 37.49], [-0.74, 7.95, 37.74], [1.36, 9.94, 35.69], [-0.72, 9.94, 35.57], [-0.73, 9.94, 33.53], [1.34, 9.94, 33.53], [1.21, 9.92, 31.6], [-0.79, 9.95, 31.46], [-0.86, 9.95, 29.34], [1.27, 9.92, 29.46], [1.45, 9.95, 27.51], [-0.71, 9.96, 27.31], [1.34, 15.94, 37.49], [1.34, 13.94, 37.74], [-0.72, 15.94, 35.69], [1.36, 15.94, 35.57], [1.34, 15.94, 33.53], [-0.73, 15.94, 33.53], [-0.93, 16.05, 31.61], [1.24, 15.92, 31.47], [1.2, 15.92, 29.35], [-0.83, 15.97, 29.48], [-0.65, 15.95, 27.53], [1.35, 15.94, 27.31], [-0.74, 13.94, 37.49], [-0.74, 11.94, 37.74], [1.36, 13.94, 35.69], [-0.72, 13.94, 35.57], [-0.73, 13.94, 33.53], [1.34, 13.94, 33.53], [1.19, 13.86, 31.57], [-0.81, 13.98, 31.48], [-0.65, 14.0, 29.37], [1.38, 13.92, 29.47], [1.22, 13.96, 27.53], [-0.77, 13.96, 27.33]], "relaxed_positions_A": [[2.07, 1.2, 7.06], [2.07, 17.99, 8.71], [-0.0, 2.39, 10.37], [2.08, 1.2, 13.89], [0.0, 0.0, 15.56], [0.0, 2.4, 17.22], [2.07, 1.19, 20.75], [-2.08, 18.0, 22.42], [0.01, 2.4, 24.1], [-0.0, 4.79, 7.06], [2.07, 3.59, 8.71], [2.07, 5.99, 10.37], [0.0, 4.8, 13.89], [2.08, 3.6, 15.56], [2.08, 6.0, 17.22], [-0.02, 4.81, 20.78], [2.06, 3.59, 22.43], [2.03, 5.99, 24.11], [2.07, 8.39, 7.06], [-0.0, 7.19, 8.71], [-0.0, 9.59, 10.37], [2.08, 8.4, 13.89], [0.0, 7.2, 15.56], [0.0, 9.6, 17.22], [2.08, 8.39, 20.75], [-0.01, 7.21, 22.44], [0.02, 9.61, 24.09], [-0.0, 11.99, 7.06], [2.07, 10.79, 8.71], [2.07, 13.19, 10.37], [0.0, 12.0, 13.89], [2.08, 10.8, 15.56], [2.08, 13.19, 17.22], [-0.0, 12.0, 20.76], [2.08, 10.8, 22.42], [2.07, 13.21, 24.09], [2.07, 15.59, 7.06], [-0.0, 14.39, 8.71], [-0.0, 16.79, 10.37], [2.08, 15.59, 13.89], [0.0, 14.39, 15.56], [0.0, 16.79, 17.22], [2.07, 15.6, 20.75], [-0.01, 14.4, 22.42], [-0.02, 16.79, 24.1], [-0.81, 17.96, 37.65], [-0.8, 15.96, 37.91], [1.29, 17.95, 35.85], [-0.79, 17.95, 35.73], [-0.8, 17.96, 33.7], [1.28, 17.96, 33.7], [1.52, 17.93, 31.75], [-0.63, 17.99, 31.63], [-0.67, 18.01, 29.53], [1.37, 17.94, 29.62], [1.33, 17.95, 27.7], [-0.74, 17.96, 27.44], [1.27, 3.96, 37.65], [1.28, 1.96, 37.91], [3.37, 3.96, 35.85], [1.29, 3.96, 35.73], [1.28, 3.96, 33.7], [3.36, 3.96, 33.7], [3.56, 3.98, 31.74], [1.42, 3.96, 31.63], [1.38, 3.99, 29.54], [3.44, 3.96, 29.61], [3.42, 3.96, 27.69], [1.35, 3.95, 27.43], [3.35, 1.97, 37.65], [1.28, 17.96, 37.91], [1.29, 1.96, 35.85], [3.37, 1.96, 35.73], [3.36, 1.97, 33.7], [1.28, 1.97, 33.7], [1.27, 1.96, 31.72], [3.39, 1.96, 31.63], [3.23, 1.95, 29.52], [1.2, 1.99, 29.63], [1.44, 1.96, 27.72], [3.44, 1.96, 27.44], [1.27, 7.96, 37.65], [1.28, 5.96, 37.91], [-0.79, 7.96, 35.85], [1.29, 7.96, 35.73], [1.28, 7.96, 33.7], [-0.8, 7.96, 33.7], [-0.6, 7.93, 31.74], [1.41, 7.95, 31.64], [1.38, 7.92, 29.54], [-0.74, 7.97, 29.61], [-0.73, 7.93, 27.69], [1.36, 7.96, 27.44], [3.35, 5.96, 37.65], [3.35, 3.96, 37.91], [1.29, 5.96, 35.85], [3.37, 5.96, 35.73], [3.36, 5.96, 33.7], [1.28, 5.96, 33.7], [1.22, 5.95, 31.73], [3.34, 5.96, 31.62], [3.2, 5.96, 29.48], [1.18, 5.96, 29.63], [1.46, 5.95, 27.71], [3.47, 5.95, 27.4], [1.27, 11.96, 37.65], [1.28, 9.96, 37.91], [-0.79, 11.96, 35.85], [1.29, 11.96, 35.73], [1.28, 11.96, 33.7], [-0.8, 11.96, 33.7], [-0.58, 12.0, 31.74], [1.43, 11.93, 31.63], [1.47, 11.85, 29.53], [-0.65, 11.99, 29.63], [-0.75, 11.94, 27.72], [1.35, 11.97, 27.46], [-0.81, 9.96, 37.65], [-0.8, 7.96, 37.91], [1.29, 9.96, 35.85], [-0.79, 9.96, 35.73], [-0.8, 9.96, 33.7], [1.28, 9.96, 33.7], [1.26, 9.96, 31.72], [-0.78, 9.96, 31.64], [-0.93, 10.01, 29.52], [1.2, 9.9, 29.63], [1.42, 9.97, 27.72], [-0.71, 9.95, 27.46], [1.27, 15.96, 37.65], [1.28, 13.96, 37.91], [-0.79, 15.95, 35.85], [1.29, 15.95, 35.73], [1.28, 15.96, 33.7], [-0.8, 15.96, 33.7], [-0.84, 16.05, 31.73], [1.27, 15.94, 31.64], [1.18, 15.9, 29.53], [-0.85, 16.01, 29.63], [-0.65, 15.97, 27.72], [1.37, 15.96, 27.43], [-0.81, 13.96, 37.65], [-0.8, 11.96, 37.91], [1.29, 13.96, 35.85], [-0.79, 13.96, 35.73], [-0.8, 13.96, 33.7], [1.28, 13.96, 33.7], [1.2, 13.89, 31.7], [-0.82, 14.0, 31.65], [-0.62, 14.03, 29.58], [1.42, 13.9, 29.62], [1.3, 14.0, 27.72], [-0.73, 13.96, 27.48]], "largest_force_eV_per_A": 0.071}, "run_times": ["structure search with the learned potential PET-MAD and D3 (153 atoms): 236 s on 16 vCPUs (AMD EPYC).", "r²SCAN+rVV10 potentials and edges of a bulk crystal in our DFT code (3 atoms): 5 s on 16 vCPUs (AMD EPYC).", "HSE06 band edges of a bulk crystal in our DFT code (3 atoms): 6 s on 16 vCPUs (AMD EPYC).", "r²SCAN+rVV10 relaxation of a slab in our DFT code, 4 runs (45 to 153 atoms): 57 to 4,133 s each on 16 vCPUs (AMD EPYC, Intel Xeon).", "r²SCAN+rVV10 single point of a slab in our DFT code, 3 runs (45 to 153 atoms): 89 to 570 s each on 16 vCPUs (AMD EPYC, Intel Xeon)."]}